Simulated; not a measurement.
{"subject": "Segregation of Ta to the Σ9 (114)[1-10] symmetric tilt boundary of Cu (fcc)", "series": ["Guests at the Σ9 (114)[1-10] symmetric tilt boundary of Cu (fcc), in which the guest changes", "Ta at the grain boundaries of Cu (fcc), in which the boundary changes", "Ta at the Σ9 (114)[1-10] symmetric tilt boundary of fcc metals, in which the host changes"], "method": "Plane-wave PAW r²SCAN, at a cutoff of 450 eV, with no spin–orbit coupling, zero-point energy or entropy. The periodic cell has 216 sites and one guest for every 1.08 nm² of the boundary, 10.1 Å from its images. Its size is fixed, and its second boundary, whose atoms are held, is 11.5 Å away. The learned potential PET-MAD proposed forms at the boundary from 24 starts. r²SCAN relaxed 7 of those forms, mostly the likeliest to be lowest. The perfect crystal, in a cell of 108 sites, was searched likewise. The starts had the guest both on sites and in holes, and an atom that it replaces goes to the perfect crystal. A guest beside a vacancy wasn't tried, and a large one may lie lower there. Relaxations ran to 0.015 eV/Å, looser than the program's default, on 4 k-points with a Gaussian smearing of 0.25 eV. Each energy is a single point on 24 k-points, at a smearing of 0.15 eV, with a search for lower electronic states, extrapolated to no smearing. In those the program solves a few k-points and interpolates to the rest, which isn't its default, and the search's trials take a coarser mesh. The other cells' meshes are about as dense. The other methods are such single points on r²SCAN's lowest structures, scaled to their own volume of Cu: PBEsol (360 eV, lengths × 0.9964) and RPBE (360 eV, lengths × 1.0269). Neighbours are an element's atoms up to 1.25 times as far as its nearest. A segregation energy is a form's energy less that of the guest's lowest form in the perfect crystal, so a negative one means that the boundary binds it. Whether the guest would dissolve or precipitate isn't tested.", "known_errors": "In our tests on 14 cases in metals, twice the area moved the lowest segregation energy by 0.04 eV on average (6% of the mean size, and at most 0.20 eV), and the change in the work of separation by 0.05 eV on average (5% of the mean size, and at most 0.39 eV). Harder searches on other potentials found a form over 0.05 eV lower, in the bulk or at the boundary, in none of 40 random cases, and on the faces in 1 of 40.", "lab_check": "This sort missed its lab check, of segregation energies in metals. Differences between guests' enthalpies in one metal were off by 0.43 eV, or 139% of their measured size. The median of three of our higher-energy boundaries stood for a polycrystal. Ours is the lowest site's energy at 0 K, while a measurement is made hot, and averages over many sites.", "clean_boundary": {"method": "r²SCAN", "crystal": "fcc", "sigma": 9, "disorientation_deg": 38.94, "energy_J_m2": 0.664, "excess_volume_A": 0.12, "work_of_separation_J_m2": 3.12, "roomiest_hole_radius_A": 1.9, "roomiest_hole_radius_in_the_bulk_A": 1.79, "repeat_in_coincidence_cells": 1, "found_by": "A search of 12,279 trials on interatomic potentials, ranked by the learned PET-MAD, varied the grains' slide, the boundary's number of atoms and its repeat, at the crystal's composition. r²SCAN relaxed the lowest candidates, and this is the lowest of those that ended soundly, or the simplest that ties with it."}, "in_the_perfect_crystal": [{"form": "in place of Cu", "r²SCAN": {"site_without_the_guest": {"neighbours": "12 Cu at a mean 2.53 Å", "Voronoi_volume_A3": 11.4}, "guest_to_neighbours_A": {"Cu": [2.59, 2.59, 2.59, 2.59, 2.59, 2.59, 2.59, 2.59, 2.59, 2.59, 2.59, 2.59]}, "guest_Voronoi_volume_A3": 12.3, "largest_move_of_the_host_A": 0.06, "guest_Bader_charge_e": 1.18}}], "at_the_boundary": [{"form": "in place of Cu, 2.0 Å from the plane (the roomiest site)", "such_places_per_nm2": 7.37, "r²SCAN": {"site_without_the_guest": {"neighbours": "13 Cu at a mean 2.64 Å", "Voronoi_volume_A3": 12.6}, "guest_to_neighbours_A": {"Cu": [2.59, 2.59, 2.67, 2.68, 2.69, 2.7, 2.71, 2.71, 2.71, 2.71, 2.72, 2.72, 2.73]}, "guest_Voronoi_volume_A3": 13.3, "largest_move_of_the_host_A": 0.08, "guest_Bader_charge_e": 1.21, "segregation_energy_eV": -0.6}}, {"form": "in place of Cu, 3.6 Å from the plane", "such_places_per_nm2": 7.37, "r²SCAN": {"site_without_the_guest": {"neighbours": "12 Cu at a mean 2.56 Å", "Voronoi_volume_A3": 11.7}, "guest_to_neighbours_A": {"Cu": [2.5, 2.58, 2.58, 2.59, 2.59, 2.59, 2.64, 2.64, 2.67, 2.67, 2.67, 2.67]}, "guest_Voronoi_volume_A3": 12.6, "largest_move_of_the_host_A": 0.13, "guest_Bader_charge_e": 1.17, "segregation_energy_eV": -0.19}}, {"form": "in place of Cu, 1.0 Å from the plane", "such_places_per_nm2": 7.37, "r²SCAN": {"site_without_the_guest": {"neighbours": "12 Cu at a mean 2.55 Å", "Voronoi_volume_A3": 11.6}, "guest_to_neighbours_A": {"Cu": [2.52, 2.52, 2.56, 2.58, 2.58, 2.6, 2.6, 2.68, 2.68, 2.69, 2.69, 2.69]}, "guest_Voronoi_volume_A3": 12.6, "largest_move_of_the_host_A": 0.15, "guest_Bader_charge_e": 1.18, "segregation_energy_eV": -0.1}}, {"form": "in place of Cu, 3.2 Å from the plane", "such_places_per_nm2": 7.37, "r²SCAN": {"site_without_the_guest": {"neighbours": "12 Cu at a mean 2.53 Å", "Voronoi_volume_A3": 11.4}, "guest_to_neighbours_A": {"Cu": [2.56, 2.56, 2.57, 2.57, 2.58, 2.58, 2.58, 2.58, 2.59, 2.59, 2.66, 2.67]}, "guest_Voronoi_volume_A3": 12.3, "largest_move_of_the_host_A": 0.11, "guest_Bader_charge_e": 1.17, "segregation_energy_eV": -0.02}}, {"form": "in place of Cu, on the plane", "such_places_per_nm2": 7.37, "r²SCAN": {"site_without_the_guest": {"neighbours": "12 Cu at a mean 2.54 Å", "Voronoi_volume_A3": 11.5}, "guest_to_neighbours_A": {"Cu": [2.51, 2.51, 2.56, 2.56, 2.57, 2.57, 2.62, 2.62, 2.66, 2.67, 2.7, 2.7]}, "guest_Voronoi_volume_A3": 12.5, "largest_move_of_the_host_A": 0.11, "guest_Bader_charge_e": 1.16, "segregation_energy_eV": -0.01}}, {"form": "in place of Cu, 0.6 Å from the plane", "such_places_per_nm2": 7.37, "r²SCAN": {"site_without_the_guest": {"neighbours": "11 Cu at a mean 2.51 Å", "Voronoi_volume_A3": 11.6}, "guest_to_neighbours_A": {"Cu": [2.53, 2.53, 2.54, 2.54, 2.55, 2.56, 2.58, 2.58, 2.6, 2.61, 2.75]}, "guest_Voronoi_volume_A3": 12.7, "largest_move_of_the_host_A": 0.15, "guest_Bader_charge_e": 1.19, "segregation_energy_eV": 0.08}}, {"form": "in place of Cu, 1.6 Å from the plane (the tightest site)", "such_places_per_nm2": 7.37, "r²SCAN": {"site_without_the_guest": {"neighbours": "12 Cu at a mean 2.52 Å", "Voronoi_volume_A3": 11.3}, "guest_to_neighbours_A": {"Cu": [2.52, 2.52, 2.56, 2.56, 2.57, 2.57, 2.6, 2.6, 2.61, 2.61, 2.67, 2.68]}, "guest_Voronoi_volume_A3": 12.3, "largest_move_of_the_host_A": 0.13, "guest_Bader_charge_e": 1.17, "segregation_energy_eV": 0.1}}], "lowest_form": {"segregation_energy_eV": {"r²SCAN": -0.6, "PBEsol": -0.6, "RPBE": -0.45}, "agreement": "The methods agree on the sign. In r²SCAN, PBEsol and RPBE the boundary binds the guest. They span 0.15 eV, or 25% of the largest."}, "cohesion": {"method": "The cell is parted at the weakest cut that was found for the clean boundary (others may be as weak) by 13 Å of vacuum, with a dipole correction, and relaxed. The change in the work of separation is the guest's energy on the faces less that in its lowest form at the boundary (Rice and Wang's measure), so a positive one strengthens it and a negative one embrittles it. This is ideal brittle parting, with no plasticity, and it matters only as far as the guest gathers there. r²SCAN relaxed 3 of the potential's forms on the faces.", "lab_check": "This sort passed its lab check, of the sign of a guest's effect on cohesion in metals. Most of those measurements are loose, and the size of the change is unchecked.", "with_the_guest_in_its_lowest_form_on_or_just_under_either_face": {"form": "in place of Cu, 2.6 Å beneath the outermost plane of a face", "r²SCAN": {"site_without_the_guest": {"neighbours": "11 Cu at a mean 2.50 Å", "Voronoi_volume_A3": 11.5}, "guest_to_neighbours_A": {"Cu": [2.49, 2.53, 2.54, 2.54, 2.59, 2.6, 2.6, 2.65, 2.65, 2.69, 2.69]}, "guest_Voronoi_volume_A3": 12.9, "largest_move_of_the_host_A": 0.32, "guest_Bader_charge_e": 1.24, "change_in_work_function_eV": -0.06, "segregation_energy_eV": -0.21}, "change_in_work_of_separation_eV_per_guest": {"r²SCAN": 0.39, "PBEsol": 0.4, "RPBE": 0.32}, "at_this_coverage": {"r²SCAN": {"J_m2": 0.06, "percent_of_the_clean_work": 1.8}}, "agreement": "The methods agree on the sign. In r²SCAN, PBEsol and RPBE it raises the work of separation of the boundary. They span 0.08 eV, or 20% of the largest."}, "with_the_guest_left_where_that_cut_finds_it": {"form": "in place of Cu, 2.0 Å beneath the outermost plane of a face, though open to the vacuum", "r²SCAN": {"site_without_the_guest": {"neighbours": "10 Cu at a mean 2.57 Å"}, "guest_to_neighbours_A": {"Cu": [2.58, 2.58, 2.63, 2.63, 2.63, 2.63, 2.63, 2.69, 2.69, 2.69]}, "largest_move_of_the_host_A": 0.1, "guest_Bader_charge_e": 1.1, "change_in_work_function_eV": 0.04, "segregation_energy_eV": -0.04}, "change_in_work_of_separation_eV_per_guest": {"r²SCAN": 0.56, "PBEsol": 0.58, "RPBE": 0.62}, "at_this_coverage": {"r²SCAN": {"J_m2": 0.08, "percent_of_the_clean_work": 2.7}}, "agreement": "The methods agree on the sign. In r²SCAN, PBEsol and RPBE it raises the work of this parting, which isn't the easiest. They span 0.06 eV, or 10% of the largest."}}, "structure": {"about": "The lowest form at the boundary, relaxed in r²SCAN, in Å, from the guest outwards. The boundary is normal to z.", "cell": [[10.113, 0.0, 0.0], [5.057, 10.727, 0.0], [0.0, 0.0, 22.992]], "atoms": "Ta 0.00 0.00 0.00; Cu -2.58 0.01 -0.01; Cu 2.59 0.00 -0.02; Cu 0.00 -2.40 -1.18; Cu 0.00 2.65 0.41; Cu -1.26 -2.15 1.02; Cu 1.27 -2.15 1.02; Cu 1.27 1.29 2.01; Cu -1.26 1.29 2.01; Cu -1.28 1.76 -1.61; Cu 1.28 1.76 -1.61; Cu 1.27 -0.55 -2.34; Cu -1.28 -0.55 -2.34; Cu 0.00 -0.77 2.62; Cu 2.52 -2.34 -1.15; Cu -2.52 -2.34 -1.15; Cu -2.52 2.60 0.40; Cu 2.53 2.60 0.40; Cu -2.51 -0.76 2.58; Cu 2.52 -0.76 2.58; Cu 0.00 1.18 -3.77; Cu 0.00 1.12 4.17; Cu -3.80 -2.11 1.00; Cu 3.80 -2.11 1.00; Cu -3.79 1.27 1.98; Cu 3.80 1.27 1.98; Cu 1.26 -4.29 -0.14; Cu -1.27 -4.29 -0.14; Cu -3.80 1.75 -1.61; Cu 3.80 1.75 -1.60; Cu 3.80 -0.55 -2.32; Cu -3.80 -0.54 -2.32; Cu 0.00 3.31 3.04; Cu 1.27 4.19 -1.04; Cu -1.27 4.19 -1.04; Cu 1.26 -2.92 -3.27; Cu -1.27 -2.92 -3.27; Cu 0.00 -1.14 -4.47; Cu 0.00 3.49 -3.06; Cu 0.00 -4.18 2.06; Cu 1.26 -2.75 3.58; Cu -1.26 -2.75 3.58; Cu 2.53 1.17 -3.77; Cu -2.53 1.18 -3.77; Cu -1.27 4.57 1.39; Cu 1.27 4.57 1.39; Cu -2.54 1.12 4.16; Cu 2.54 1.12 4.16; Cu 5.06 0.00 0.00; Cu 2.53 3.31 3.05; Cu -2.53 3.31 3.05; Cu 0.00 -1.18 5.04; Cu 2.53 -1.14 -4.48; Cu -2.54 -1.14 -4.48; Cu 0.00 -4.79 -2.24; Cu -2.53 -4.17 2.06; Cu 2.53 -4.17 2.06; Cu 2.53 3.49 -3.07; Cu -2.54 3.49 -3.07; Cu -5.06 -2.34 -1.15; Cu 5.06 2.60 0.39; Cu -3.79 -4.26 -0.14; Cu 3.79 4.17 -1.04; Cu -5.05 -0.76 2.59; Cu -2.53 -1.17 5.01; Cu 2.53 -1.17 5.01; Cu -3.79 -2.91 -3.25; Cu 2.52 -4.76 -2.23; Cu -2.53 -4.76 -2.23; Cu -3.79 -2.73 3.57; Cu 3.79 4.54 1.38; Cu 1.26 2.89 -5.20; Cu -1.27 2.89 -5.20; Cu 1.26 0.60 -5.93; Cu -1.27 0.60 -5.93; Cu -1.27 3.03 5.17; Cu 1.26 3.03 5.17; Cu 1.27 0.60 6.23; Cu -1.27 0.60 6.23; Cu 0.00 -3.60 -5.29; Cu 5.06 1.17 -3.77; Cu 5.06 1.12 4.16; Cu 0.00 -3.60 5.58; Cu 5.06 3.29 3.03; Cu -1.26 -5.35 4.03; Cu 1.26 -5.35 4.04; Cu -5.06 -1.14 -4.46; Cu 1.26 -1.84 -6.48; Cu -1.27 -1.84 -6.48; Cu -5.06 -4.16 2.05; Cu 5.06 3.48 -3.07; Cu 2.53 -3.61 -5.28; Cu -2.54 -3.61 -5.28; Cu 1.26 5.27 -4.25; Cu -1.27 5.27 -4.25; Cu 3.79 2.89 -5.21; Cu 3.79 0.60 -5.94; Cu -3.80 0.60 -5.94; Cu 3.80 3.03 5.17; Cu 2.53 -3.60 5.58; Cu -2.53 -3.60 5.58; Cu -5.06 -1.17 5.01; Cu -5.06 -4.76 -2.23; Cu -3.80 0.59 6.23; Cu 3.80 0.59 6.23; Cu 1.27 -1.87 7.05; Cu -1.27 -1.87 7.05; Cu -6.32 -4.26 -0.14; Cu 6.32 4.17 -1.04; Cu 0.00 2.45 7.25; Cu -6.33 -2.91 -3.25; Cu -3.79 -5.34 4.03; Cu 3.79 -1.84 -6.48; Cu -3.80 -1.84 -6.48; Cu -6.32 -2.73 3.57; Cu 3.79 5.27 -4.26; Cu 0.00 2.34 -7.49; Cu 0.00 4.70 -6.34; Cu 6.32 4.54 1.38; Cu -0.01 -0.27 -7.92; Cu 0.00 4.83 6.31; Cu 2.53 2.45 7.25; Cu -2.53 2.45 7.25; Cu -5.06 -3.61 -5.28; Cu 3.79 -1.87 7.04; Cu -3.79 -1.87 7.04; Cu 2.52 2.34 -7.49; Cu -2.53 2.34 -7.49; Cu 0.00 -0.10 8.25; Cu 2.52 4.70 -6.34; Cu -2.53 4.69 -6.34; Cu 2.52 -0.27 -7.92; Cu -2.53 -0.27 -7.92; Cu 2.53 4.83 6.31; Cu -5.06 -3.60 5.57; Cu -2.53 4.83 6.31; Cu 1.26 -4.12 -7.36; Cu -1.27 -4.12 -7.36; Cu 2.53 -0.10 8.25; Cu -2.53 -0.10 8.25; Cu 6.32 2.89 -5.21; Cu 6.32 3.03 5.17; Cu 1.26 -4.18 7.75; Cu -1.27 -4.18 7.75; Cu 5.05 2.45 7.26; Cu -6.32 -5.34 4.03; Cu -3.80 -4.12 -7.36; Cu 1.26 -2.23 -8.90; Cu -1.27 -2.23 -8.90; Cu 6.32 5.27 -4.26; Cu 5.05 2.34 -7.49; Cu 5.05 4.70 -6.35; Cu -5.06 -0.27 -7.92; Cu 5.05 4.83 6.31; Cu 0.00 -2.47 9.19; Cu 1.26 1.75 9.27; Cu -1.27 1.76 9.27; Cu 1.26 4.23 8.45; Cu -1.27 4.23 8.45; Cu -3.80 -4.18 7.75; Cu 1.26 1.12 -9.47; Cu -1.27 1.12 -9.47; Cu 1.26 4.44 -8.49; Cu -1.27 4.44 -8.49; Cu -5.06 -0.10 8.25; Cu 2.53 -2.47 9.19; Cu -2.53 -2.47 9.19; Cu 3.79 -2.23 -8.90; Cu -3.80 -2.23 -8.90; Cu 3.79 1.76 9.27; Cu -3.80 1.76 9.27; Cu 3.79 4.23 8.45; Cu 3.79 1.12 -9.47; Cu -3.80 1.12 -9.47; Cu 3.79 4.44 -8.49; Cu 1.26 -0.67 10.33; Cu -1.27 -0.67 10.33; Cu -0.01 -4.24 -9.54; Cu -6.32 -4.12 -7.36; Cu -0.01 -0.92 -10.52; Cu -0.01 3.14 -10.11; Cu 2.52 -4.24 -9.54; Cu -2.53 -4.24 -9.54; Cu -5.06 -2.47 9.18; Cu -6.32 -4.18 7.75; Cu 2.52 -0.92 -10.52; Cu -2.53 -0.92 -10.52; Cu 2.52 3.14 -10.11; Cu -2.53 3.14 -10.11; Cu -0.01 -4.76 9.92; Cu 3.79 -0.67 10.34; Cu -3.80 -0.67 10.34; Cu -0.01 3.53 10.46; Cu 2.52 -4.76 9.91; Cu -2.53 -4.76 9.91; Cu 2.52 3.53 10.46; Cu -2.53 3.53 10.46; Cu 6.32 4.23 8.45; Cu -0.01 1.24 11.34; Cu 6.31 4.44 -8.49; Cu -5.06 -4.24 -9.54; Cu 2.52 1.24 11.35; Cu -2.54 1.24 11.35; Cu -5.06 -0.92 -10.52; Cu 5.05 3.14 -10.11; Cu 1.26 -3.02 11.48; Cu -1.27 -3.02 11.48; Cu -5.06 -4.76 9.91; Cu 5.05 3.53 10.47; Cu 1.26 5.10 -11.09; Cu -1.27 5.10 -11.09; Cu -3.80 -3.02 11.48; Cu 5.05 1.24 11.35; Cu 3.79 5.10 -11.09; Cu -6.32 -3.02 11.48; Cu 6.31 5.10 -11.09"}, "run_times": ["relaxations with the learned potential PET-MAD, which propose the guest's sites, 3 runs (108 to 216 atoms): 130 to 461 s each on 16 vCPUs (AMD EPYC).", "r²SCAN relaxation, 4 runs (108 to 109 atoms): 95 to 391 s each on 8 vCPUs (AMD EPYC).", "r²SCAN single point, with a search for lower electronic states, in the DFT code, 2 runs (108 atoms): 354 to 634 s each on 16 vCPUs (AMD EPYC).", "PBEsol stresses of the perfect crystal, for its lattice, in the DFT code (1 atoms): 4 s on 16 vCPUs (AMD EPYC).", "PBEsol single point, with a search for lower electronic states, in the DFT code, 2 runs (108 atoms): 319 to 618 s each on 8 vCPUs (AMD EPYC).", "RPBE stresses of the perfect crystal, for its lattice, in the DFT code (1 atoms): 5 s on 16 vCPUs (AMD EPYC).", "RPBE single point, with a search for lower electronic states, in the DFT code, 2 runs (108 atoms): 466 to 627 s each on 8 vCPUs (AMD EPYC).", "r²SCAN relaxation, 8 runs (216 atoms): 250 to 1,167 s each on 16 vCPUs (AMD EPYC, Intel Xeon).", "r²SCAN relaxation, in which at least one calculation stopped for want of memory: 422 s on 16 vCPUs (AMD EPYC).", "r²SCAN relaxation (216 atoms): 200 s on 32 vCPUs (AMD EPYC).", "r²SCAN single point, with a search for lower electronic states, in the DFT code, 2 runs (216 atoms): 58 to 85 s each on one H200.", "r²SCAN single point, with a search for lower electronic states, in the DFT code, 7 runs (216 atoms): 520 to 1,337 s each on 32 vCPUs (AMD EPYC, Intel Xeon).", "PBEsol single point, with a search for lower electronic states, in the DFT code (216 atoms): 1,353 s on 16 vCPUs (Intel Xeon 6975P-C).", "PBEsol single point, with a search for lower electronic states, in the DFT code, 2 runs (216 atoms): 36 to 44 s each on one H200.", "RPBE single point, with a search for lower electronic states, in the DFT code (216 atoms): 854 s on 16 vCPUs (AMD EPYC).", "RPBE single point, with a search for lower electronic states, in the DFT code, 2 runs (216 atoms): 36 to 41 s each on one H200.", "r²SCAN relaxation (216 atoms): 21 s on one H200.", "r²SCAN relaxation, 4 runs (216 atoms): 22 to 31 s each on one H100.", "r²SCAN single point, with a search for lower electronic states, in the DFT code, 3 runs (216 atoms): 67 to 72 s each on one H100.", "PBEsol single point, with a search for lower electronic states, in the DFT code, 2 runs (216 atoms): 48 to 54 s each on one H100.", "RPBE single point, with a search for lower electronic states, in the DFT code, 2 runs (216 atoms): 47 to 52 s each on one H100."]}